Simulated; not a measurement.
{"property": "segregation of a dopant, solute or vacancy to a planar fault", "host": "Cu", "host_structure": "fcc", "fault": "top of the slip by 1/6[1 1 -2] on (1 1 1)", "guest": "Al on a site of Cu", "series": ["Guests on sites of Cu at the top of the slip by 1/6[1 1 -2] on (1 1 1) in fcc Cu"], "definition": "A segregation energy is that of the cell with the guest at a site, less that with it at the reference, 11.4 Å from the fault's middle. A negative one means that the fault binds the guest. The crystal has slipped by 0.53 of the vector, where its energy is highest, so a negative one lowers the barrier to slip.", "method": "r²SCAN in our DFT code, with plane waves and PAW, in a fixed periodic cell of 132 sites, in which the faults lie 23 Å apart and the guest 8.8 Å from its images. The learned potential PET-MAD, which knows no charge, relaxed 15 starts, with the guest or its neighbours pushed off each site. r²SCAN relaxed every atom, from each ideal site, keeping each start's symmetry, with each atomic plane's centre held sideways. The plane waves faded out smoothly about a cutoff of 450 eV, with Gaussian smearing of 0.2 eV, and energies are taken to zero width. It was relaxed on 4×4×1 k-points, and its energy is on 7×7×2. Our DFT code's search for lower electronic states ran on each final structure, on the coarser mesh, and included magnetic ones. PBEsol and RPBE repeated the main sites as single points on r²SCAN's structures, at 360 and 360 eV. The structures were scaled by 0.997 for PBEsol and 1.027 for RPBE, which brings the pure host to that functional's own volume. As one of a random few per cent, r²SCAN's single points were repeated in VASP 6.6.1, at 520 eV and from our DFT code's moments, on the coarser mesh and with our DFT code's change to the finer one added. There is no spin–orbit coupling, and no vibration or temperature. Neighbours are listed out to 3.08 Å, or to 1.22 times the nearest one's distance if that is more.", "known_errors": "These segregation energies haven't been checked against measurements. Wider or longer cells, or denser k-meshes, moved the energies of ten substitutional solutes in nonmagnetic elemental metals by 0.005 eV (5%) on average, and at most by 0.02. Larger cells weren't tried in compounds. A search with three times the starts and no symmetry changed one of 13 cases drawn at random, none of them an interstitial, by over 0.01 eV. That was Ni in TiN, by 0.06, which can leave its site in several directions. A metal's expansion is an estimate, corrected by the finer mesh's stress and a guessed stiffness, and can differ by 0.05 Å from its relaxed structure's.", "segregation_energy_on_the_site_nearest_the_fault's_middle_eV": {"r2SCAN": -0.034, "PBEsol": -0.042, "RPBE": -0.023, "r2SCAN in VASP": -0.032}, "agreement": "The methods agree on the sign. They span 0.019, or 58% of their mean size.", "sites": [{"height_ang": -1.06, "segregation_energy_eV": {"r2SCAN": -0.034, "PBEsol": -0.042, "RPBE": -0.023, "r2SCAN in VASP": -0.032}, "r2SCAN": {"without_the_guest": {"neighbours_ang": "2 Cu at 2.471, 9 Cu at 2.529, 1 Cu at 3.018, 1 Cu at 3.081", "bader_charge_e": 0.0}, "neighbours_ang": "2 Cu at 2.489, 2 Cu at 2.537, 2 Cu at 2.544, 3 Cu at 2.551, 2 Cu at 2.557, 1 Cu at 3.000, 1 Cu at 3.074", "move_off_the_site_ang": 0.02, "bader_charge_e": 1.72, "segregation_on_the_coarser_mesh_eV": -0.04}}, {"height_ang": -3.13, "segregation_energy_eV": {"r2SCAN": -0.012, "PBEsol": -0.014, "RPBE": -0.008, "r2SCAN in VASP": -0.01}, "r2SCAN": {"without_the_guest": {"neighbours_ang": "12 Cu at 2.529", "bader_charge_e": 0.0}, "neighbours_ang": "6 Cu at 2.542, 3 Cu at 2.546, 3 Cu at 2.551", "move_off_the_site_ang": 0.01, "bader_charge_e": 1.75, "segregation_on_the_coarser_mesh_eV": -0.025}}, {"height_ang": -5.19, "segregation_energy_eV": {"r2SCAN": 0.0}, "r2SCAN": {"without_the_guest": {"neighbours_ang": "12 Cu at 2.528", "bader_charge_e": 0.0}, "neighbours_ang": "6 Cu at 2.541, 6 Cu at 2.548", "move_off_the_site_ang": 0.0, "bader_charge_e": 1.76, "segregation_on_the_coarser_mesh_eV": -0.009}}, {"height_ang": -9.32, "segregation_energy_eV": {"r2SCAN": 0.0}, "r2SCAN": {"without_the_guest": {"neighbours_ang": "12 Cu at 2.528", "bader_charge_e": 0.0}, "neighbours_ang": "6 Cu at 2.541, 6 Cu at 2.548", "move_off_the_site_ang": 0.0, "bader_charge_e": 1.75, "segregation_on_the_coarser_mesh_eV": -0.002}}, {"height_ang": -11.39, "role": "the reference", "stands_at_eV": 0.0, "r2SCAN": {"without_the_guest": {"neighbours_ang": "12 Cu at 2.528", "bader_charge_e": 0.0}, "neighbours_ang": "6 Cu at 2.541, 6 Cu at 2.549", "move_off_the_site_ang": 0.0, "bader_charge_e": 1.75}}], "change_in_the_fault's_energy_for_each_percent_of_those_sites_mJ_per_m2": {"about": "It's an estimate for dilute guests spread at random, with no segregation. One part sums the energies on the 6 atomic planes of Cu nearest the fault, and is uncertain by about 0.9, from the reference alone. The other is from the fault's own stress, as each per cent changes the lattice by +0.076%, taken as alike along all axes.", "r2SCAN": -2.0, "its_parts": {"from_the_sites": -2.7, "from_the_lattice": 0.6}}, "relaxation_volume_at_the_reference_from_the_cell's_pressure_r2SCAN_ang3": 2.6, "clean_fault_r2SCAN": {"energy_mJ_per_m2": 187, "expansion_along_the_normal_ang": 0.06, "volume_for_each_site_ang3": 11.46}, "perfect_crystal_r2SCAN": {"space_group": "Fm-3m (225)", "unstrained_cell_to_which_the_indices_refer": {"a_ang": 3.576, "b_ang": 3.576, "c_ang": 3.576, "alpha": 90.0, "beta": 90.0, "gamma": 90.0}, "bulk_modulus_at_fixed_shape_and_sites_GPa": 162}, "structures_r2SCAN": {"about": "The atoms are those nearest the guest, in Å from it, with z along the fault's normal.", "cell_ang": [[7.585, -4.379, 0.0], [0.0, 8.759, 0.0], [-0.594, -0.343, 22.775]], "at_a_height_of_-1.06_ang": ["Al 0.000 0.000 0.000", "Cu -0.595 1.133 2.134", "Cu 0.683 -1.082 2.134", "Cu 1.274 -2.194 -0.010", "Cu -1.263 2.200 -0.010", "Cu -1.270 -2.204 -0.018", "Cu -2.543 0.002 -0.018", "Cu 1.277 2.207 -0.014", "Cu 2.549 0.003 -0.014", "Cu -1.268 -0.732 -2.091", "Cu 0.005 1.470 -2.092", "Cu 1.275 -0.731 -2.092", "Cu -1.849 -1.067 2.107", "Cu 1.934 1.116 2.114", "Cu 0.005 -2.917 -2.087", "Cu -2.524 1.463 -2.087", "Cu 2.531 1.461 -2.085", "Cu -0.592 -3.265 2.113", "Cu -3.123 1.120 2.113", "Cu 3.208 -1.072 2.117", "Cu 0.675 3.314 2.117", "Cu -0.589 -0.340 4.189", "Cu -1.858 3.313 2.116", "Cu 1.940 -3.266 2.116", "Cu -3.788 -2.187 -0.017", "Cu 0.006 -4.378 -0.013", "Cu -3.789 2.194 -0.013", "Cu -1.259 3.657 -2.084", "Cu 2.537 -2.919 -2.084", "Cu 3.802 -0.731 -2.085"], "at_the_reference": ["Al 0.000 0.000 0.000", "Cu 1.271 2.201 0.000", "Cu 2.541 0.000 0.000", "Cu -1.271 -2.201 0.000", "Cu -2.541 0.000 0.000", "Cu 1.271 -2.201 0.000", "Cu -1.271 2.201 0.000", "Cu -1.272 -0.734 -2.083", "Cu 1.272 0.734 2.083", "Cu -1.272 0.734 2.083", "Cu 0.000 1.469 -2.083", "Cu 0.000 -1.469 2.083", "Cu 1.272 -0.734 -2.083", "Cu -2.528 -1.460 2.074", "Cu 2.528 1.460 -2.074", "Cu 2.528 -1.460 2.073", "Cu 0.000 -2.919 -2.073", "Cu 0.000 2.919 2.073", "Cu -2.528 1.460 -2.073", "Cu 3.793 2.190 0.000", "Cu 0.000 4.379 0.000", "Cu 3.793 -2.190 0.000", "Cu 3.797 -0.733 -2.071", "Cu -2.533 2.922 2.071", "Cu -1.264 3.655 -2.071", "Cu -1.264 -3.654 2.071", "Cu 1.264 3.654 -2.071", "Cu 1.264 -3.655 2.071", "Cu 2.533 -2.922 -2.071", "Cu -3.797 0.733 2.071"]}, "run_times": ["r²SCAN relaxation of the perfect crystal, in our DFT code (1 atoms): 12 s on 8 vCPUs (AMD EPYC).", "r²SCAN single points of the perfect crystal, in our DFT code (11 atoms): 170 s on 8 vCPUs (AMD EPYC).", "r²SCAN relaxations and single points along a slip, in our DFT code, 2 runs (11 atoms): 108 to 1,056 s each on 16 vCPUs (AMD EPYC).", "a search of a guest's sites and forms on the learned potential PET-MAD (132 atoms): 59 s on 16 vCPUs (AMD EPYC).", "r²SCAN runs of the wide cell without a guest, in our DFT code, 2 runs (132 atoms): 84 to 477 s each on 16 vCPUs (AMD EPYC).", "r²SCAN relaxation and single point of a guest at one site, in our DFT code, 5 runs (132 atoms): 769 to 1,786 s each on 16 vCPUs (AMD EPYC).", "PBEsol search for the perfect crystal's volume, in our DFT code (1 atoms): 4 s on 8 vCPUs (AMD EPYC).", "PBEsol single points on r²SCAN's structures, in our DFT code, 3 runs (132 atoms): 289 to 500 s each on 16 vCPUs (AMD EPYC).", "RPBE search for the perfect crystal's volume, in our DFT code (1 atoms): 6 s on 8 vCPUs (AMD EPYC).", "RPBE single points on r²SCAN's structures, in our DFT code, 3 runs (132 atoms): 351 to 494 s each on 16 vCPUs (AMD EPYC)."]}